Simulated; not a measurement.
{"material": "R-3m RbNdSe₂(10-14) on P6₃/mmc MoTe₂(0001)", "family": "junctions of semiconductors and insulators", "design": {"substrate": "MoTe2", "film": "RbNdSe2", "fit": 1}, "method": "One abrupt interface between two stoichiometric slabs in vacuum, at 0 K, with the film strained to the substrate. Indices are on the axes of each space group's standard setting. Each crystal was relaxed beforehand in r²SCAN+rVV10 in VASP. The learned potential PET-MAD ranked its faces and endings, and with D3 chose the arrangement, and but for magnetic metals and some other magnets set the film's thinning and inner displacements and each slab's far face, which DFT holds as they are. r²SCAN+rVV10 in our DFT code (PAW, 480 eV, dipole correction) relaxed up to 6 Å on each side of the interface, and the same atoms of each slab alone, for up to three pairs of endings. The values are those of the pair with the highest work of separation less the cost of its two cuts, which is the potential's less what the bare slabs gain in DFT. Band edges are those of the unstrained bulk crystals in HSE06, plus any spin–orbit shift from r²SCAN in VASP, lined up by the atoms' potentials in each slab's middle, and followed to the interface along any field there.", "check_against_measurements": {"summary": "The valence offsets were compared with published measurements on 103 pairs, whatever face was measured, and the conduction offsets on 40, many of them derived from measured gaps. They were 0.91 and 0.93 eV off (root mean square). Half of the valence offsets were within 0.38 eV, but 19 missed by over 1 eV, and the worst by 3.9 eV. Sorted afterwards, those with a face that is said to be made neutral by a partly filled plane, or with a warning of a field, did no better than predicting no change, and those with a gap of over 6 eV were about 1.2 eV off. The work and the dipole are unchecked. About a fifth of the library was added after this comparison: most of its magnets, ordered alloys and semimetals, every crystal of over 24 atoms, and those with Pr, Nd or a noble gas.", "properties": {"valence offset": {"bar": "missed, with a mean error in a change of 0.92 eV, against a bar of 0.35 and 1.76 for predicting no change", "least_change_taken_as_resolved": "0.95 eV"}, "conduction offset": {"bar": "missed, with a mean error in a change of 0.70 eV, against a bar of 0.35 and 1.42 for predicting no change", "least_change_taken_as_resolved": "0.95 eV"}}}, "warnings": ["The 4f electrons of Nd are held in the core, as for a trivalent atom, by pslibrary's PAW files with an added f projector that was set by agreement with VASP.", "In real RbNdSe₂, 4f levels can lie inside this gap, which may then be narrower, and neither code has them.", "Nothing tests how far the two crystals would react in time, or whether this interface could be grown. Other faces, endings or oxygen contents can give very different values."], "substrate": {"formula": "MoTe2", "space_group": "P6_3/mmc", "lattice_lengths_A": [3.546, 3.546, 14.239], "face": "(0001)", "cells_in_the_ending": 1, "outer_planes_before_relaxing": "Te, Mo at 1.8 Å", "on_the_relaxed_bare_face": "each element's outermost atom lies at a depth of 0.0 Å for Te and 1.8 Å for Mo", "hse06_gap_eV": 1.21, "r2scan_rvv10_gap_without_spin_orbit_coupling_eV": 0.9, "spin_orbit_coupling_included": true, "bare_ionisation_energy_eV": 5.14, "bare_electron_affinity_eV": 3.93}, "film": {"formula": "RbNdSe2", "space_group": "R-3m", "lattice_lengths_A": [4.344, 4.344, 23.773], "face": "(10-14)", "cells_in_the_ending": 1, "outer_planes_before_relaxing": "RbNdSe, Se at 0.4 Å", "on_the_relaxed_bare_face": "each element's outermost atom lies at a depth of 0.0 Å for Rb, 0.0 Å for Se and 0.5 Å for Nd", "note": "The lattice lengths are the unstrained crystal's, and the bare levels the strained film's.", "hse06_gap_eV": 2.51, "r2scan_rvv10_gap_without_spin_orbit_coupling_eV": 2.18, "spin_orbit_coupling_included": true, "bare_ionisation_energy_eV": 4.87, "bare_electron_affinity_eV": 2.37}, "fit": "3 cells of RbNdSe₂(10-14) on 11 of MoTe₂(0001), with [20-2-1] along [5-4-10], in 119.8 Å² and 204 atoms; the film is strained by +1.8% and −3.7% in the plane and +0.6% along its normal", "values": {"valence_offset_eV": -0.01, "conduction_offset_eV": 1.29, "work_of_separation_J_per_m2": 0.32, "shortest_distance_across_A": 3.71, "interface_dipole_eV": -0.28, "alignment": "between types I and II, as the two valence edges are nearly level"}, "standard_errors": {}, "definitions": {"valence_offset_eV": "The film's valence edge less the substrate's.", "conduction_offset_eV": "The film's conduction edge less the substrate's.", "work_of_separation_J_per_m2": "The energy to part the interface into two relaxed slabs, with the film still strained.", "shortest_distance_across_A": "The shortest distance between an atom of the substrate and one of the film.", "interface_dipole_eV": "How far joining raises the film's levels against the substrate's, from where a common vacuum level puts them."}, "search": ["the learned potential PET-MAD, with D3's dispersion, relaxed 32 placings, and has a work of separation of 0.42 J/m² for this one", "MoTe₂ ends, before relaxing and in one cell of its face, in Te, Mo at 1.8 Å", "RbNdSe₂ ends, before relaxing and in one cell of its face, in RbNdSe, Se at 0.4 Å", "the potential has no spin, and was given La in place of Nd"], "other_endings": [], "bonding": "shortest distance across 3.71 Å (Se–Te, the film's atom first); contacts within 1.17 times their covalent radii and 0.7 Å of both atoms' shortest: Rb–Te 5.8 per nm² at 3.72–4.11 Å, Nd–Te 1.7 per nm² at 3.96 Å", "structure": {"cell_A": [[-1.773, 9.212, 0.0], [-12.41, -3.071, 0.0], [0.0, 0.0, 60.48]], "symbols": "Te Mo Te Te Mo Te Te Mo Te Te Mo Te Te Mo Te Te Mo Te Te Mo Te Te Mo Te Te Mo Te Te Mo Te Te Mo Te Te Mo Te Te Mo Te Te Mo Te Te Mo Te Te Mo Te Te Mo Te Te Mo Te Te Mo Te Te Mo Te Te Mo Te Te Mo Te Te Mo Te Te Mo Te Te Mo Te Te Mo Te Te Mo Te Te Mo Te Te Mo Te Te Mo Te Te Mo Te Te Mo Te Te Mo Te Te Mo Te Te Mo Te Te Mo Te Te Mo Te Te Mo Te Te Mo Te Te Mo Te Te Mo Te Te Mo Te Te Mo Te Te Mo Te Se Rb Nd Se Se Rb Nd Se Se Rb Nd Se Se Rb Nd Se Se Rb Nd Se Se Rb Nd Se Se Rb Nd Se Se Rb Nd Se Se Rb Nd Se Se Rb Nd Se Se Rb Nd Se Se Rb Nd Se Se Rb Nd Se Se Rb Nd Se Se Rb Nd Se Se Rb Nd Se Se Rb Nd Se Se Rb Nd Se", "substrate_atoms": 132, "positions_from_the_learned_potential_A": [[-8.87, 1.02, 7.92], [-10.64, 2.05, 9.71], [-8.87, 1.02, 11.51], [-10.64, 2.05, 14.99], [-8.86, 1.02, 16.78], [-10.64, 2.05, 18.58], [-8.86, 1.02, 22.1], [-10.64, 2.05, 23.9], [-8.86, 1.02, 25.7], [-10.64, 2.06, 29.21], [-8.87, 1.02, 30.99], [-10.64, 2.05, 32.78], [-10.64, 4.09, 7.92], [-12.42, 5.12, 9.71], [-10.64, 4.09, 11.51], [-12.41, 5.12, 14.99], [-10.64, 4.09, 16.78], [-12.41, 5.12, 18.58], [-10.64, 4.09, 22.1], [-12.41, 5.12, 23.9], [-10.64, 4.09, 25.7], [-12.43, 5.12, 29.2], [-10.66, 4.11, 31.0], [-12.46, 5.12, 32.78], [-5.32, 1.02, 7.92], [-7.1, 2.05, 9.71], [-5.32, 1.02, 11.51], [-7.09, 2.05, 14.99], [-5.32, 1.02, 16.78], [-7.09, 2.05, 18.58], [-5.32, 1.02, 22.1], [-7.09, 2.05, 23.9], [-5.32, 1.02, 25.7], [-7.11, 2.04, 29.18], [-5.33, 1.02, 30.96], [-7.08, 2.05, 32.75], [-7.1, 4.09, 7.92], [-8.87, 5.12, 9.71], [-7.1, 4.09, 11.51], [-8.86, 5.12, 14.99], [-7.09, 4.09, 16.78], [-8.86, 5.12, 18.58], [-7.09, 4.09, 22.1], [-8.86, 5.12, 23.9], [-7.09, 4.09, 25.7], [-8.89, 5.12, 29.19], [-7.11, 4.1, 30.97], [-8.87, 5.12, 32.78], [-8.87, 7.17, 7.92], [-8.87, -1.02, 9.71], [-8.87, 7.16, 11.51], [-8.86, -1.02, 14.99], [-8.86, 7.17, 16.78], [-8.86, -1.02, 18.58], [-8.86, 7.17, 22.1], [-8.86, -1.02, 23.9], [-8.86, 7.17, 25.7], [-8.87, -1.02, 29.2], [-8.86, 7.16, 30.98], [-8.86, -1.03, 32.78], [-1.78, 1.02, 7.92], [-3.55, 2.05, 9.71], [-1.78, 1.02, 11.51], [-3.55, 2.05, 14.99], [-1.77, 1.02, 16.78], [-3.55, 2.05, 18.58], [-1.77, 1.02, 22.1], [-3.55, 2.05, 23.9], [-1.77, 1.02, 25.7], [-3.56, 2.05, 29.16], [-1.79, 1.04, 30.97], [-3.56, 2.05, 32.75], [-3.55, 4.09, 7.92], [-5.33, 5.12, 9.71], [-3.55, 4.09, 11.51], [-5.32, 5.12, 14.99], [-3.55, 4.09, 16.78], [-5.32, 5.12, 18.58], [-3.55, 4.09, 22.1], [-5.32, 5.12, 23.9], [-3.55, 4.09, 25.7], [-5.33, 5.12, 29.16], [-3.56, 4.09, 30.95], [-5.32, 5.12, 32.74], [-5.32, 7.17, 7.92], [-5.33, -1.02, 9.71], [-5.32, 7.16, 11.51], [-5.32, -1.02, 14.99], [-5.32, 7.17, 16.78], [-5.32, -1.02, 18.58], [-5.32, 7.17, 22.1], [-5.32, -1.02, 23.9], [-5.32, 7.17, 25.7], [-5.34, -1.02, 29.17], [-5.34, 7.17, 30.96], [-5.32, -1.01, 32.77], [-10.64, -2.05, 7.92], [-12.42, -1.02, 9.71], [-10.64, -2.05, 11.51], [-12.41, -1.02, 14.99], [-10.64, -2.05, 16.78], [-12.41, -1.02, 18.58], [-10.64, -2.05, 22.1], [-12.41, -1.02, 23.9], [-10.64, -2.05, 25.7], [-12.41, -1.02, 29.19], [-10.65, -2.04, 30.99], [-12.43, -1.03, 32.79], [-12.42, 1.02, 7.92], [-1.78, 5.12, 9.71], [-12.42, 1.02, 11.51], [-1.77, 5.12, 14.99], [-12.41, 1.02, 16.78], [-1.77, 5.12, 18.58], [-12.41, 1.02, 22.1], [-1.77, 5.12, 23.9], [-12.41, 1.02, 25.7], [-1.77, 5.12, 29.18], [-12.42, 1.02, 30.99], [-1.8, 5.12, 32.76], [-1.78, 7.17, 7.92], [-3.55, 8.19, 9.71], [-1.78, 7.16, 11.51], [-3.55, 8.19, 14.99], [-1.77, 7.17, 16.78], [-3.55, 8.19, 18.58], [-1.77, 7.17, 22.1], [-3.55, 8.19, 23.9], [-1.77, 7.17, 25.7], [-3.56, 8.2, 29.17], [-1.8, 7.17, 30.98], [-3.58, 8.21, 32.76], [-8.36, 1.13, 52.56], [-10.88, 3.26, 52.52], [-10.0, -1.27, 52.17], [-9.25, 6.4, 52.16], [-9.99, -1.41, 49.25], [-8.36, 1.71, 49.14], [-9.24, 6.26, 49.15], [-10.86, 3.75, 48.95], [-9.24, 6.24, 46.1], [-9.98, -0.87, 45.89], [-10.87, 3.74, 45.89], [-8.35, 2.26, 45.68], [-10.93, 3.75, 42.9], [-9.31, 6.88, 42.69], [-8.42, 2.27, 42.69], [-10.04, -0.23, 42.48], [-8.43, 2.28, 39.66], [-10.94, 4.32, 39.46], [-10.05, -0.25, 39.41], [-7.53, -1.76, 39.28], [-10.05, -0.34, 36.46], [-12.54, 1.74, 36.1], [-13.41, 6.29, 36.33], [-10.89, 4.91, 36.16], [-4.23, 2.16, 52.56], [-6.75, 4.28, 52.52], [-5.86, -0.24, 52.17], [-5.12, 7.42, 52.16], [-5.85, -0.38, 49.25], [-4.22, 2.73, 49.14], [-5.1, 7.28, 49.15], [-6.72, 4.78, 48.95], [-5.11, 7.27, 46.1], [-5.84, 0.15, 45.89], [-6.73, 4.76, 45.89], [-4.22, 3.28, 45.68], [-6.8, 4.78, 42.9], [-5.17, 7.9, 42.69], [-4.28, 3.3, 42.69], [-5.9, 0.79, 42.48], [-4.29, 3.3, 39.66], [-6.8, 5.36, 39.45], [-5.91, 0.78, 39.4], [-3.4, -0.75, 39.29], [-5.89, 0.69, 36.44], [-8.41, 2.78, 36.11], [-9.29, 7.35, 36.29], [-6.79, 5.92, 36.12], [-12.5, 0.11, 52.56], [-2.61, 5.3, 52.52], [-1.73, 0.78, 52.17], [-13.39, 5.38, 52.16], [-1.71, 0.64, 49.25], [-12.5, 0.69, 49.14], [-13.37, 5.23, 49.15], [-2.59, 5.8, 48.95], [-13.38, 5.22, 46.1], [-1.71, 1.18, 45.89], [-2.59, 5.78, 45.89], [-12.49, 1.23, 45.68], [-2.66, 5.8, 42.9], [-13.44, 5.86, 42.69], [-12.55, 1.25, 42.69], [-1.77, 1.82, 42.48], [-12.57, 1.25, 39.66], [-2.67, 6.38, 39.48], [-1.78, 1.8, 39.4], [-11.67, -2.79, 39.3], [-1.76, 1.68, 36.44], [-4.25, 3.81, 36.09], [-5.14, 8.34, 36.31], [-2.62, 6.92, 36.17]], "relaxed_positions_A": [[-8.87, 1.02, 7.92], [-10.64, 2.05, 9.71], [-8.87, 1.02, 11.51], [-10.64, 2.05, 14.99], [-8.86, 1.02, 16.78], [-10.64, 2.05, 18.58], [-8.86, 1.02, 22.1], [-10.64, 2.05, 23.9], [-8.86, 1.02, 25.7], [-10.64, 2.05, 29.21], [-8.87, 1.02, 30.99], [-10.64, 2.05, 32.79], [-10.64, 4.09, 7.92], [-12.42, 5.12, 9.71], [-10.64, 4.09, 11.51], [-12.41, 5.12, 14.99], [-10.64, 4.09, 16.78], [-12.41, 5.12, 18.58], [-10.64, 4.09, 22.1], [-12.41, 5.12, 23.9], [-10.64, 4.09, 25.7], [-12.43, 5.12, 29.2], [-10.66, 4.11, 31.0], [-12.45, 5.12, 32.79], [-5.32, 1.02, 7.92], [-7.1, 2.05, 9.71], [-5.32, 1.02, 11.51], [-7.09, 2.05, 14.99], [-5.32, 1.02, 16.78], [-7.09, 2.05, 18.58], [-5.32, 1.02, 22.1], [-7.09, 2.05, 23.9], [-5.32, 1.02, 25.7], [-7.11, 2.04, 29.18], [-5.33, 1.02, 30.96], [-7.08, 2.05, 32.75], [-7.1, 4.09, 7.92], [-8.87, 5.12, 9.71], [-7.1, 4.09, 11.51], [-8.86, 5.12, 14.99], [-7.09, 4.09, 16.78], [-8.86, 5.12, 18.58], [-7.09, 4.09, 22.1], [-8.86, 5.12, 23.9], [-7.09, 4.09, 25.7], [-8.89, 5.11, 29.18], [-7.1, 4.1, 30.96], [-8.86, 5.11, 32.78], [-8.87, 7.17, 7.92], [-8.87, -1.02, 9.71], [-8.87, 7.16, 11.51], [-8.86, -1.02, 14.99], [-8.86, 7.17, 16.78], [-8.86, -1.02, 18.58], [-8.86, 7.17, 22.1], [-8.86, -1.02, 23.9], [-8.86, 7.17, 25.7], [-8.87, -1.03, 29.2], [-8.86, 7.15, 30.98], [-8.84, -1.04, 32.78], [-1.78, 1.02, 7.92], [-3.55, 2.05, 9.71], [-1.78, 1.02, 11.51], [-3.55, 2.05, 14.99], [-1.77, 1.02, 16.78], [-3.55, 2.05, 18.58], [-1.77, 1.02, 22.1], [-3.55, 2.05, 23.9], [-1.77, 1.02, 25.7], [-3.55, 2.04, 29.16], [-1.78, 1.03, 30.97], [-3.56, 2.05, 32.75], [-3.55, 4.09, 7.92], [-5.33, 5.12, 9.71], [-3.55, 4.09, 11.51], [-5.32, 5.12, 14.99], [-3.55, 4.09, 16.78], [-5.32, 5.12, 18.58], [-3.55, 4.09, 22.1], [-5.32, 5.12, 23.9], [-3.55, 4.09, 25.7], [-5.33, 5.12, 29.16], [-3.56, 4.09, 30.94], [-5.32, 5.11, 32.74], [-5.32, 7.17, 7.92], [-5.33, -1.02, 9.71], [-5.32, 7.16, 11.51], [-5.32, -1.02, 14.99], [-5.32, 7.17, 16.78], [-5.32, -1.02, 18.58], [-5.32, 7.17, 22.1], [-5.32, -1.02, 23.9], [-5.32, 7.17, 25.7], [-5.33, -1.03, 29.17], [-5.33, 7.17, 30.96], [-5.31, -1.02, 32.76], [-10.64, -2.05, 7.92], [-12.42, -1.02, 9.71], [-10.64, -2.05, 11.51], [-12.41, -1.02, 14.99], [-10.64, -2.05, 16.78], [-12.41, -1.02, 18.58], [-10.64, -2.05, 22.1], [-12.41, -1.02, 23.9], [-10.64, -2.05, 25.7], [-12.4, -1.02, 29.19], [-10.64, -2.05, 31.0], [-12.42, -1.03, 32.79], [-12.42, 1.02, 7.92], [-1.78, 5.12, 9.71], [-12.42, 1.02, 11.51], [-1.77, 5.12, 14.99], [-12.41, 1.02, 16.78], [-1.77, 5.12, 18.58], [-12.41, 1.02, 22.1], [-1.77, 5.12, 23.9], [-12.41, 1.02, 25.7], [-1.77, 5.13, 29.19], [-12.42, 1.02, 30.99], [-1.81, 5.11, 32.76], [-1.78, 7.17, 7.92], [-3.55, 8.19, 9.71], [-1.78, 7.16, 11.51], [-3.55, 8.19, 14.99], [-1.77, 7.17, 16.78], [-3.55, 8.19, 18.58], [-1.77, 7.17, 22.1], [-3.55, 8.19, 23.9], [-1.77, 7.17, 25.7], [-3.55, 8.19, 29.18], [-1.8, 7.17, 30.99], [-3.59, 8.21, 32.77], [-8.34, 1.04, 52.49], [-10.86, 3.16, 52.46], [-9.98, -1.36, 52.11], [-9.23, 6.31, 52.09], [-9.97, -1.5, 49.19], [-8.34, 1.62, 49.07], [-9.22, 6.17, 49.09], [-10.84, 3.66, 48.89], [-9.22, 6.15, 46.03], [-9.96, -0.96, 45.82], [-10.85, 3.65, 45.82], [-8.33, 2.16, 45.61], [-10.91, 3.66, 42.83], [-9.29, 6.79, 42.62], [-8.4, 2.18, 42.62], [-10.02, -0.32, 42.42], [-8.42, 2.22, 39.63], [-10.93, 4.29, 39.46], [-10.04, -0.26, 39.43], [-7.51, -1.76, 39.3], [-10.05, -0.35, 36.48], [-12.54, 1.75, 36.12], [-13.41, 6.32, 36.45], [-10.88, 4.97, 36.16], [-4.21, 2.06, 52.49], [-6.73, 4.19, 52.46], [-5.84, -0.34, 52.11], [-5.1, 7.33, 52.09], [-5.83, -0.47, 49.19], [-4.2, 2.64, 49.07], [-5.08, 7.19, 49.09], [-6.7, 4.68, 48.89], [-5.09, 7.17, 46.03], [-5.82, 0.06, 45.82], [-6.71, 4.67, 45.82], [-4.2, 3.19, 45.61], [-6.78, 4.69, 42.83], [-5.15, 7.81, 42.62], [-4.26, 3.2, 42.62], [-5.88, 0.7, 42.42], [-4.28, 3.25, 39.63], [-6.79, 5.32, 39.43], [-5.9, 0.77, 39.42], [-3.38, -0.74, 39.3], [-5.88, 0.68, 36.46], [-8.43, 2.79, 36.14], [-9.29, 7.38, 36.43], [-6.79, 6.0, 36.08], [-12.48, 0.02, 52.49], [-2.59, 5.21, 52.46], [-1.71, 0.69, 52.11], [-13.37, 5.28, 52.09], [-1.69, 0.55, 49.19], [-12.48, 0.59, 49.07], [-13.35, 5.14, 49.09], [-2.57, 5.71, 48.89], [-13.36, 5.13, 46.03], [-1.69, 1.09, 45.82], [-2.57, 5.69, 45.82], [-12.47, 1.14, 45.61], [-2.64, 5.71, 42.83], [-13.42, 5.76, 42.62], [-12.53, 1.16, 42.62], [-1.75, 1.72, 42.42], [-12.56, 1.19, 39.63], [-2.65, 6.34, 39.47], [-1.77, 1.79, 39.42], [-11.65, -2.79, 39.31], [-1.75, 1.68, 36.46], [-4.26, 3.82, 36.12], [-5.14, 8.38, 36.43], [-2.62, 6.99, 36.17]], "largest_force_eV_per_A": 0.055}, "run_times": ["structure search with the learned potential PET-MAD and D3 (204 atoms): 209 s on 16 vCPUs (AMD EPYC).", "r²SCAN+rVV10 potentials and edges of a bulk crystal in our DFT code, 2 runs (4 to 6 atoms): 4 to 5 s each on 16 vCPUs (AMD EPYC).", "HSE06 band edges of a bulk crystal in our DFT code (6 atoms): 31 s on 16 vCPUs (Intel Xeon).", "HSE06 band edges of a bulk crystal in our DFT code (4 atoms): 32 s on 16 vCPUs (AMD EPYC).", "r²SCAN+rVV10 relaxation of a slab in our DFT code, 3 runs (72 to 204 atoms): 112 to 1,395 s each on 16 vCPUs (AMD EPYC).", "r²SCAN+rVV10 single point of a slab in our DFT code, 3 runs (72 to 204 atoms): 55 to 476 s each on 16 vCPUs (AMD EPYC)."]}